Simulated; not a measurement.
{"material": "Fm-3m NaI(100) on Pbcm PbO(100)", "family": "junctions of semiconductors and insulators", "design": {"substrate": "PbO", "film": "NaI", "fit": 1}, "method": "One abrupt interface between two stoichiometric slabs in vacuum, at 0 K, with the film strained to the substrate. Indices are on the axes of each space group's standard setting. Each crystal was relaxed beforehand in r²SCAN+rVV10 in VASP. The learned potential PET-MAD ranked its faces and endings, and with D3 chose the arrangement, and but for magnetic metals and some other magnets set the film's thinning and inner displacements and each slab's far face, which DFT holds as they are. r²SCAN+rVV10 in our DFT code (PAW, 480 eV, dipole correction) relaxed up to 6 Å on each side of the interface, and the same atoms of each slab alone, for up to three pairs of endings. The values are those of the pair with the highest work of separation less the cost of its two cuts, which is the potential's less what the bare slabs gain in DFT. Band edges are those of the unstrained bulk crystals in HSE06, plus any spin–orbit shift from r²SCAN in VASP, lined up by the atoms' potentials in each slab's middle, and followed to the interface along any field there.", "check_against_measurements": {"summary": "The valence offsets were compared with published measurements on 103 pairs, whatever face was measured, and the conduction offsets on 40, many of them derived from measured gaps. They were 0.91 and 0.93 eV off (root mean square). Half of the valence offsets were within 0.38 eV, but 19 missed by over 1 eV, and the worst by 3.9 eV. Sorted afterwards, those with a face that is said to be made neutral by a partly filled plane, or with a warning of a field, did no better than predicting no change, and those with a gap of over 6 eV were about 1.2 eV off. The work and the dipole are unchecked. About a fifth of the library was added after this comparison: most of its magnets, ordered alloys and semimetals, every crystal of over 24 atoms, and those with Pr, Nd or a noble gas.", "properties": {"valence offset": {"bar": "missed, with a mean error in a change of 0.92 eV, against a bar of 0.35 and 1.76 for predicting no change", "least_change_taken_as_resolved": "0.95 eV"}, "conduction offset": {"bar": "missed, with a mean error in a change of 0.70 eV, against a bar of 0.35 and 1.42 for predicting no change", "least_change_taken_as_resolved": "0.95 eV"}}}, "known_limit": "Our DFT code often warns that a k-mesh, which is shifted off Γ, lacks the crystal's symmetry. For 107 bulk crystals with that warning, the HSE06 gaps were within 0.1 eV of VASP's. Its effect on the slabs is untested.", "warnings": ["Nothing tests how far the two crystals would react in time, or whether this interface could be grown. Other faces, endings or oxygen contents can give very different values."], "substrate": {"formula": "PbO", "space_group": "Pbcm", "lattice_lengths_A": [5.915, 5.502, 4.724], "face": "(100)", "cells_in_the_ending": 1, "outer_planes_before_relaxing": "Pb₂, O₂ at 0.6 Å, O₂ at 2.2 Å, Pb₂ at 2.7 Å", "on_the_relaxed_bare_face": "each element's outermost atom lies at a depth of 0.0 Å for Pb and 0.6 Å for O", "hse06_gap_eV": 2.9, "r2scan_rvv10_gap_without_spin_orbit_coupling_eV": 2.45, "spin_orbit_coupling_included": true, "bare_ionisation_energy_eV": 5.45, "bare_electron_affinity_eV": 2.55}, "film": {"formula": "NaI", "space_group": "Fm-3m", "lattice_lengths_A": [6.381, 6.381, 6.381], "face": "(100)", "cells_in_the_ending": 1, "outer_planes_before_relaxing": "NaI, NaI at 3.2 Å", "on_the_relaxed_bare_face": "each element's outermost atom lies at a depth of 0.0 Å for I and 0.2 Å for Na", "note": "The lattice lengths are the unstrained crystal's, and the bare levels the strained film's.", "hse06_gap_eV": 4.47, "r2scan_rvv10_gap_without_spin_orbit_coupling_eV": 4.49, "spin_orbit_coupling_included": true, "bare_ionisation_energy_eV": 6.13, "bare_electron_affinity_eV": 1.66}, "fit": "5 cells of NaI(100) on 4 of PbO(100), with [011] along [001], in 104.0 Å² and 188 atoms; the film is strained by +4.7% and −2.4% in the plane and −0.2% along its normal", "values": {"valence_offset_eV": -0.57, "conduction_offset_eV": 1.0, "work_of_separation_J_per_m2": 0.2, "shortest_distance_across_A": 3.74, "interface_dipole_eV": 0.11, "alignment": "straddling (type I), with the lower conduction edge in PbO and the higher valence edge in PbO"}, "standard_errors": {}, "definitions": {"valence_offset_eV": "The film's valence edge less the substrate's.", "conduction_offset_eV": "The film's conduction edge less the substrate's.", "work_of_separation_J_per_m2": "The energy to part the interface into two relaxed slabs, with the film still strained.", "shortest_distance_across_A": "The shortest distance between an atom of the substrate and one of the film.", "interface_dipole_eV": "How far joining raises the film's levels against the substrate's, from where a common vacuum level puts them."}, "search": ["the learned potential PET-MAD, with D3's dispersion, relaxed 32 placings, and has a work of separation of 0.25 J/m² for this one", "PbO ends, before relaxing and in one cell of its face, in Pb₂, O₂ at 0.6 Å, O₂ at 2.2 Å, Pb₂ at 2.7 Å", "NaI ends, before relaxing and in one cell of its face, in NaI, NaI at 3.2 Å"], "other_endings": [], "bonding": "shortest distance across 3.74 Å (Na–Pb, the film's atom first); contacts within 1.17 times their covalent radii and 0.7 Å of both atoms' shortest: none", "structure": {"cell_A": [[4.724, 0.0, 0.0], [0.0, 22.009, 0.0], [0.0, 0.0, 53.76]], "symbols": "Pb Pb O O O O Pb Pb Pb Pb O O O O Pb Pb Pb Pb O O O O Pb Pb Pb Pb O O O O Pb Pb Pb Pb O O O O Pb Pb Pb Pb O O O O Pb Pb Pb Pb O O O O Pb Pb Pb Pb O O O O Pb Pb Pb Pb O O O O Pb Pb Pb Pb O O O O Pb Pb Pb Pb O O O O Pb Pb Pb Pb O O O O Pb Pb Pb Pb O O O O Pb Pb Pb Pb O O O O Pb Pb Pb Pb O O O O Pb Pb Pb Pb O O O O Pb Pb Na I Na I Na I Na I Na I Na I Na I Na I Na I Na I Na I Na I Na I Na I Na I Na I Na I Na I Na I Na I Na I Na I Na I Na I Na I Na I Na I Na I Na I Na I", "substrate_atoms": 128, "positions_from_the_learned_potential_A": [[3.55, 2.79, 6.81], [1.19, 5.42, 6.81], [3.56, 4.98, 7.38], [1.19, 3.23, 7.38], [1.19, 0.49, 8.97], [3.56, 2.22, 8.97], [1.2, 2.67, 9.53], [3.56, 0.04, 9.53], [3.54, 2.81, 12.74], [1.18, 5.44, 12.74], [3.54, 5.0, 13.31], [1.18, 3.25, 13.31], [1.18, 0.5, 14.9], [3.54, 2.25, 14.9], [1.18, 2.69, 15.47], [3.54, 0.06, 15.47], [3.54, 2.81, 18.66], [1.18, 5.44, 18.66], [3.54, 5.0, 19.23], [1.18, 3.25, 19.23], [1.18, 0.5, 20.82], [3.54, 2.25, 20.82], [1.18, 2.69, 21.39], [3.54, 0.06, 21.39], [3.53, 2.78, 24.59], [1.17, 5.41, 24.6], [3.53, 4.96, 25.14], [1.17, 3.23, 25.16], [1.17, 0.5, 26.79], [3.54, 2.24, 26.74], [1.16, 2.69, 27.33], [3.52, 0.06, 27.34], [3.55, 8.29, 6.81], [1.19, 10.92, 6.81], [3.56, 10.48, 7.38], [1.19, 8.73, 7.38], [1.19, 5.99, 8.97], [3.56, 7.73, 8.97], [1.2, 8.17, 9.53], [3.56, 5.54, 9.53], [3.54, 8.31, 12.74], [1.18, 10.95, 12.74], [3.54, 10.5, 13.31], [1.18, 8.76, 13.31], [1.18, 6.01, 14.9], [3.54, 7.75, 14.9], [1.18, 8.2, 15.47], [3.54, 5.56, 15.47], [3.54, 8.31, 18.66], [1.18, 10.95, 18.66], [3.54, 10.5, 19.23], [1.18, 8.76, 19.23], [1.18, 6.01, 20.82], [3.54, 7.75, 20.82], [1.18, 8.2, 21.39], [3.54, 5.56, 21.39], [3.53, 8.23, 24.61], [1.17, 10.87, 24.59], [3.53, 10.43, 25.11], [1.17, 8.69, 25.19], [1.17, 5.95, 26.77], [3.53, 7.69, 26.77], [1.16, 8.12, 27.35], [3.53, 5.48, 27.32], [3.55, 13.79, 6.81], [1.19, 16.42, 6.81], [3.56, 15.98, 7.38], [1.19, 14.24, 7.38], [1.19, 11.49, 8.97], [3.56, 13.23, 8.97], [1.2, 13.67, 9.53], [3.56, 11.04, 9.53], [3.54, 13.81, 12.74], [1.18, 16.45, 12.74], [3.54, 16.0, 13.31], [1.18, 14.26, 13.31], [1.18, 11.51, 14.9], [3.54, 13.25, 14.9], [1.18, 13.7, 15.47], [3.54, 11.06, 15.47], [3.54, 13.81, 18.66], [1.18, 16.45, 18.66], [3.54, 16.0, 19.23], [1.18, 14.26, 19.23], [1.18, 11.51, 20.82], [3.54, 13.25, 20.82], [1.18, 13.7, 21.39], [3.54, 11.06, 21.39], [3.53, 13.74, 24.65], [1.17, 16.38, 24.61], [3.53, 15.93, 25.14], [1.17, 14.2, 25.24], [1.17, 11.44, 26.75], [3.53, 13.18, 26.8], [1.16, 13.6, 27.38], [3.52, 10.95, 27.3], [3.55, 19.29, 6.81], [1.19, 21.93, 6.81], [3.56, 21.48, 7.38], [1.19, 19.74, 7.38], [1.19, 16.99, 8.97], [3.56, 18.73, 8.97], [1.2, 19.18, 9.53], [3.56, 16.55, 9.53], [3.54, 19.32, 12.74], [1.18, 21.95, 12.74], [3.54, 21.51, 13.31], [1.18, 19.76, 13.31], [1.18, 17.01, 14.9], [3.54, 18.75, 14.9], [1.18, 19.2, 15.47], [3.54, 16.56, 15.47], [3.54, 19.32, 18.66], [1.18, 21.95, 18.66], [3.54, 21.51, 19.23], [1.18, 19.76, 19.23], [1.18, 17.01, 20.82], [3.54, 18.75, 20.82], [1.18, 19.2, 21.39], [3.54, 16.56, 21.39], [3.52, 19.29, 24.63], [1.16, 21.93, 24.63], [3.54, 21.47, 25.18], [1.17, 19.74, 25.2], [1.17, 16.99, 26.75], [3.53, 18.72, 26.77], [1.16, 19.16, 27.35], [3.52, 16.51, 27.3], [3.49, 7.07, 46.78], [1.13, 9.27, 46.95], [1.14, 9.27, 43.75], [3.49, 7.07, 43.69], [3.49, 7.07, 40.54], [1.13, 9.27, 40.54], [1.13, 9.27, 37.36], [3.49, 7.07, 37.36], [3.49, 7.07, 34.19], [1.13, 9.26, 34.17], [1.14, 9.3, 31.09], [3.5, 7.09, 30.91], [3.49, 2.67, 46.78], [1.13, 4.86, 46.95], [1.14, 4.87, 43.75], [3.49, 2.67, 43.69], [3.49, 2.67, 40.54], [1.13, 4.87, 40.54], [1.13, 4.87, 37.36], [3.49, 2.67, 37.36], [3.5, 2.66, 34.18], [1.13, 4.86, 34.14], [1.14, 4.84, 31.06], [3.5, 2.61, 30.85], [3.49, 20.27, 46.78], [1.13, 0.46, 46.95], [1.14, 0.47, 43.75], [3.49, 20.27, 43.69], [3.49, 20.27, 40.54], [1.13, 0.46, 40.54], [1.13, 0.46, 37.36], [3.49, 20.27, 37.36], [3.5, 20.26, 34.22], [1.13, 0.47, 34.18], [1.14, 0.4, 31.13], [3.5, 20.21, 31.0], [3.49, 15.87, 46.78], [1.13, 18.07, 46.95], [1.14, 18.08, 43.75], [3.49, 15.87, 43.69], [3.49, 15.87, 40.54], [1.13, 18.07, 40.54], [1.13, 18.07, 37.36], [3.49, 15.87, 37.36], [3.49, 15.86, 34.25], [1.13, 18.08, 34.23], [1.14, 18.05, 31.19], [3.5, 15.86, 31.09], [3.49, 11.47, 46.78], [1.13, 13.67, 46.95], [1.14, 13.67, 43.75], [3.49, 11.47, 43.69], [3.49, 11.47, 40.54], [1.13, 13.67, 40.54], [1.13, 13.67, 37.36], [3.49, 11.47, 37.36], [3.49, 11.47, 34.23], [1.13, 13.66, 34.22], [1.14, 13.71, 31.15], [3.5, 11.53, 31.04]], "relaxed_positions_A": [[3.55, 2.79, 6.81], [1.19, 5.42, 6.81], [3.56, 4.98, 7.38], [1.19, 3.23, 7.38], [1.19, 0.49, 8.97], [3.56, 2.22, 8.97], [1.2, 2.67, 9.53], [3.56, 0.04, 9.53], [3.54, 2.81, 12.74], [1.18, 5.44, 12.74], [3.54, 5.0, 13.31], [1.18, 3.25, 13.31], [1.18, 0.5, 14.9], [3.54, 2.25, 14.9], [1.18, 2.69, 15.47], [3.54, 0.06, 15.47], [3.54, 2.81, 18.66], [1.18, 5.44, 18.66], [3.54, 5.0, 19.23], [1.18, 3.25, 19.23], [1.18, 0.5, 20.82], [3.54, 2.25, 20.82], [1.18, 2.69, 21.39], [3.54, 0.06, 21.39], [3.53, 2.78, 24.59], [1.17, 5.41, 24.6], [3.53, 4.97, 25.16], [1.17, 3.23, 25.17], [1.17, 0.49, 26.79], [3.53, 2.23, 26.74], [1.17, 2.68, 27.32], [3.53, 0.06, 27.34], [3.55, 8.29, 6.81], [1.19, 10.92, 6.81], [3.56, 10.48, 7.38], [1.19, 8.73, 7.38], [1.19, 5.99, 8.97], [3.56, 7.73, 8.97], [1.2, 8.17, 9.53], [3.56, 5.54, 9.53], [3.54, 8.31, 12.74], [1.18, 10.95, 12.74], [3.54, 10.5, 13.31], [1.18, 8.76, 13.31], [1.18, 6.01, 14.9], [3.54, 7.75, 14.9], [1.18, 8.2, 15.47], [3.54, 5.56, 15.47], [3.54, 8.31, 18.66], [1.18, 10.95, 18.66], [3.54, 10.5, 19.23], [1.18, 8.76, 19.23], [1.18, 6.01, 20.82], [3.54, 7.75, 20.82], [1.18, 8.2, 21.39], [3.54, 5.56, 21.39], [3.53, 8.24, 24.61], [1.17, 10.87, 24.58], [3.53, 10.43, 25.12], [1.17, 8.69, 25.2], [1.17, 5.96, 26.77], [3.53, 7.69, 26.76], [1.17, 8.13, 27.34], [3.53, 5.5, 27.32], [3.55, 13.79, 6.81], [1.19, 16.42, 6.81], [3.56, 15.98, 7.38], [1.19, 14.24, 7.38], [1.19, 11.49, 8.97], [3.56, 13.23, 8.97], [1.2, 13.67, 9.53], [3.56, 11.04, 9.53], [3.54, 13.81, 12.74], [1.18, 16.45, 12.74], [3.54, 16.0, 13.31], [1.18, 14.26, 13.31], [1.18, 11.51, 14.9], [3.54, 13.25, 14.9], [1.18, 13.7, 15.47], [3.54, 11.06, 15.47], [3.54, 13.81, 18.66], [1.18, 16.45, 18.66], [3.54, 16.0, 19.23], [1.18, 14.26, 19.23], [1.18, 11.51, 20.82], [3.54, 13.25, 20.82], [1.18, 13.7, 21.39], [3.54, 11.06, 21.39], [3.53, 13.74, 24.63], [1.17, 16.38, 24.59], [3.53, 15.93, 25.14], [1.17, 14.2, 25.24], [1.17, 11.44, 26.74], [3.53, 13.18, 26.79], [1.17, 13.59, 27.36], [3.53, 10.96, 27.29], [3.55, 19.29, 6.81], [1.19, 21.93, 6.81], [3.56, 21.48, 7.38], [1.19, 19.74, 7.38], [1.19, 16.99, 8.97], [3.56, 18.73, 8.97], [1.2, 19.18, 9.53], [3.56, 16.55, 9.53], [3.54, 19.32, 12.74], [1.18, 21.95, 12.74], [3.54, 21.51, 13.31], [1.18, 19.76, 13.31], [1.18, 17.01, 14.9], [3.54, 18.75, 14.9], [1.18, 19.2, 15.47], [3.54, 16.56, 15.47], [3.54, 19.32, 18.66], [1.18, 21.95, 18.66], [3.54, 21.51, 19.23], [1.18, 19.76, 19.23], [1.18, 17.01, 20.82], [3.54, 18.75, 20.82], [1.18, 19.2, 21.39], [3.54, 16.56, 21.39], [3.53, 19.3, 24.62], [1.17, 21.92, 24.63], [3.53, 21.48, 25.19], [1.17, 19.74, 25.21], [1.17, 16.97, 26.74], [3.53, 18.72, 26.76], [1.17, 19.14, 27.34], [3.53, 16.51, 27.29], [3.5, 7.06, 46.81], [1.14, 9.26, 46.98], [1.15, 9.27, 43.79], [3.5, 7.06, 43.72], [3.49, 7.06, 40.58], [1.13, 9.26, 40.58], [1.13, 9.26, 37.4], [3.49, 7.06, 37.4], [3.5, 7.07, 34.15], [1.13, 9.25, 34.2], [1.14, 9.29, 31.03], [3.5, 7.08, 30.93], [3.5, 2.66, 46.81], [1.14, 4.86, 46.98], [1.15, 4.87, 43.79], [3.5, 2.66, 43.72], [3.49, 2.66, 40.58], [1.13, 4.86, 40.58], [1.13, 4.86, 37.4], [3.49, 2.66, 37.4], [3.5, 2.66, 34.13], [1.13, 4.85, 34.17], [1.14, 4.83, 31.01], [3.5, 2.61, 30.88], [3.5, 20.27, 46.81], [1.14, 0.46, 46.98], [1.15, 0.46, 43.79], [3.5, 20.27, 43.72], [3.49, 20.27, 40.58], [1.13, 0.46, 40.58], [1.13, 0.46, 37.4], [3.49, 20.27, 37.4], [3.5, 20.26, 34.19], [1.13, 0.47, 34.21], [1.14, 0.4, 31.08], [3.5, 20.21, 31.02], [3.5, 15.87, 46.81], [1.14, 18.07, 46.98], [1.15, 18.07, 43.79], [3.5, 15.87, 43.72], [3.49, 15.87, 40.58], [1.13, 18.07, 40.58], [1.13, 18.07, 37.4], [3.49, 15.87, 37.4], [3.49, 15.86, 34.23], [1.13, 18.07, 34.26], [1.14, 18.06, 31.15], [3.5, 15.87, 31.11], [3.5, 11.46, 46.81], [1.14, 13.66, 46.98], [1.15, 13.67, 43.79], [3.5, 11.46, 43.72], [3.49, 11.46, 40.58], [1.13, 13.66, 40.58], [1.13, 13.66, 37.4], [3.49, 11.46, 37.4], [3.49, 11.47, 34.21], [1.13, 13.66, 34.25], [1.13, 13.71, 31.1], [3.5, 11.52, 31.06]], "largest_force_eV_per_A": 0.051}, "run_times": ["structure search with the learned potential PET-MAD and D3 (188 atoms): 373 s on 16 vCPUs (AMD EPYC).", "r²SCAN+rVV10 potentials and edges of a bulk crystal in our DFT code, 2 runs (2 to 8 atoms): 3 to 7 s each on 16 vCPUs (AMD EPYC, Intel Xeon).", "HSE06 band edges of a bulk crystal in our DFT code, 2 runs (2 to 8 atoms): 5 s each on 16 vCPUs (AMD EPYC).", "r²SCAN+rVV10 relaxation of a slab in our DFT code, 3 runs (60 to 188 atoms): 50 to 1,120 s each on 16 vCPUs (Intel Xeon).", "r²SCAN+rVV10 single point of a slab in our DFT code (188 atoms): 283 s on 60 vCPUs (Intel Xeon).", "r²SCAN+rVV10 single point of a slab in our DFT code, 2 runs (60 to 128 atoms): 85 to 319 s each on 16 vCPUs (Intel Xeon)."]}